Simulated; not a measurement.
{"material": "I4/mmm Ba₄As₂O(001) on P-3m1 SbTe(0001)", "family": "junctions of semiconductors and insulators", "design": {"substrate": "SbTe", "film": "Ba4As2O", "fit": 1}, "method": "Our DFT code. r²SCAN+rVV10 with PAW at 480 eV and a dipole correction, on two stoichiometric slabs that meet at one interface, in vacuum. A metal's slab is about 12 Å thick, and another's about 18 to 22 Å, or less in the densest crystals. The learned potential PET-MAD, with D3, thins the strained film, relaxes each slab's far face, and searches the placings of a few stored endings. It moves a magnetic metal, and some other magnets, only as a whole, and those thin as a usual metal does. For up to three pairs of endings, DFT then relaxes up to 6 Å on each side of the interface, with the rest of the film rigid, and the same atoms of each slab alone. The values are those of the pair with the highest work of separation less the cost of its two cuts, which is the potential's less what the bare slabs gain in DFT. Band edges are the unstrained bulk crystals' in HSE06, plus spin–orbit shifts from r²SCAN in VASP where an element is as heavy as Cu (in a magnet, only with Se, Br, Te or I). They are lined up by the atoms' potentials in each slab's middle, and followed to the interface along any field there. Where a metal's carriers enter r²SCAN's own bands, they are read just behind the relaxed atoms. The crystals were relaxed once beforehand in VASP's r²SCAN+rVV10, and PET-MAD ranked their faces.", "check_against_measurements": {"summary": "The valence offsets were compared with published measurements on 103 pairs, whatever face was measured, and the conduction offsets on 40, many of them derived from measured gaps. They were 0.91 and 0.93 eV off (root mean square). Half of the valence offsets were within 0.38 eV, but 19 missed by over 1 eV, and the worst by 3.9 eV. Sorted afterwards, those with a face that is said to be made neutral by a partly filled plane, or with a warning of a field, did no better than predicting no change, and those with a gap of over 6 eV were about 1.2 eV off. The work and the dipole are unchecked. About a fifth of the library was added after this comparison: most of its magnets, ordered alloys and semimetals, every crystal of over 24 atoms, and those with Pr, Nd or a noble gas.", "properties": {"valence offset": {"bar": "missed, with a mean error in a change of 0.92 eV, against a bar of 0.35 and 1.76 for predicting no change", "least_change_taken_as_resolved": "0.95 eV"}, "conduction offset": {"bar": "missed, with a mean error in a change of 0.70 eV, against a bar of 0.35 and 1.42 for predicting no change", "least_change_taken_as_resolved": "0.95 eV"}}}, "known_limit": "Our DFT code often warns that a k-mesh, which is shifted off Γ, lacks the crystal's symmetry. For 107 bulk crystals with that warning, the HSE06 gaps were within 0.1 eV of VASP's. Its effect on the slabs is untested.", "no_result": "The band edges of bulk SbTe couldn't be calculated, so no DFT was run on the interface. The electrons did not reach self-consistency.", "run_times": ["structure search with the learned potential PET-MAD and D3 (123 atoms): 172 s on 16 vCPUs (AMD EPYC).", "r²SCAN+rVV10 potentials and edges of a bulk crystal in our DFT code, 2 runs (7 to 12 atoms): 6 s each on 16 vCPUs (AMD EPYC).", "HSE06 band edges of a bulk crystal in our DFT code, 2 runs (7 to 12 atoms): 10 to 38 s each on 16 vCPUs (AMD EPYC)."]}